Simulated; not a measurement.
{"material": "C2/c SrGa₄O₇(110) on R-3m RbNdO₂(10-14)", "family": "junctions of semiconductors and insulators", "design": {"substrate": "RbNdO2", "film": "SrGa4O7", "fit": 1}, "method": "One abrupt interface between two stoichiometric slabs in vacuum, at 0 K, with the film strained to the substrate. Indices are on the axes of each space group's standard setting. Each crystal was relaxed beforehand in r²SCAN+rVV10 in VASP. The learned potential PET-MAD ranked its faces and endings, and with D3 chose the arrangement, and but for magnetic metals and some other magnets set the film's thinning and inner displacements and each slab's far face, which DFT holds as they are. r²SCAN+rVV10 in our DFT code (PAW, 480 eV, dipole correction) relaxed up to 6 Å on each side of the interface, and the same atoms of each slab alone, for up to three pairs of endings. The values are those of the pair with the highest work of separation less the cost of its two cuts, which is the potential's less what the bare slabs gain in DFT. Band edges are those of the unstrained bulk crystals in HSE06, plus any spin–orbit shift from r²SCAN in VASP, lined up by the atoms' potentials in each slab's middle, and followed to the interface along any field there.", "check_against_measurements": {"summary": "The valence offsets were compared with published measurements on 103 pairs, whatever face was measured, and the conduction offsets on 40, many of them derived from measured gaps. They were 0.91 and 0.93 eV off (root mean square). Half of the valence offsets were within 0.38 eV, but 19 missed by over 1 eV, and the worst by 3.9 eV. Sorted afterwards, those with a face that is said to be made neutral by a partly filled plane, or with a warning of a field, did no better than predicting no change, and those with a gap of over 6 eV were about 1.2 eV off. The work and the dipole are unchecked. About a fifth of the library was added after this comparison: most of its magnets, ordered alloys and semimetals, every crystal of over 24 atoms, and those with Pr, Nd or a noble gas.", "properties": {"valence offset": {"bar": "missed, with a mean error in a change of 0.92 eV, against a bar of 0.35 and 1.76 for predicting no change", "least_change_taken_as_resolved": "0.95 eV"}, "conduction offset": {"bar": "missed, with a mean error in a change of 0.70 eV, against a bar of 0.35 and 1.42 for predicting no change", "least_change_taken_as_resolved": "0.95 eV"}}}, "warnings": ["The 4f electrons of Nd are held in the core, as for a trivalent atom, by pslibrary's PAW files with an added f projector that was set by agreement with VASP.", "In real RbNdO₂, 4f levels can lie inside this gap, which may then be narrower by half an eV or more, and neither code has them.", "Nothing tests how far the two crystals would react in time, or whether this interface could be grown. Other faces, endings or oxygen contents can give very different values."], "substrate": {"formula": "RbNdO2", "space_group": "R-3m", "lattice_lengths_A": [3.634, 3.634, 19.558], "face": "(10-14)", "cells_in_the_ending": 1, "outer_planes_before_relaxing": "RbNdO, O at 0.5 Å, RbNdO at 2.8 Å", "on_the_relaxed_bare_face": "each element's outermost atom lies at a depth of 0.0 Å for Rb, 0.2 Å for O and 0.4 Å for Nd", "hse06_gap_eV": 4.79, "r2scan_rvv10_gap_without_spin_orbit_coupling_eV": 3.8, "spin_orbit_coupling_included": true, "bare_ionisation_energy_eV": 4.71, "bare_electron_affinity_eV": -0.08}, "film": {"formula": "SrGa4O7", "space_group": "C2/c", "lattice_lengths_A": [13.459, 9.214, 5.705], "face": "(110)", "cells_in_the_ending": 1, "outer_planes_before_relaxing": "GaO, O₂ at 0.6 Å, Sr at 0.9 Å, GaO at 1.4 Å", "on_the_relaxed_bare_face": "each element's outermost atom lies at a depth of 0.0 Å for O, 0.7 Å for Ga and 0.8 Å for Sr", "note": "The lattice lengths are the unstrained crystal's, and the bare levels the strained film's.", "hse06_gap_eV": 4.37, "r2scan_rvv10_gap_without_spin_orbit_coupling_eV": 3.16, "spin_orbit_coupling_included": true, "bare_ionisation_energy_eV": 6.84, "bare_electron_affinity_eV": 2.47}, "fit": "2 cells of SrGa₄O₇(110) on 3 of RbNdO₂(10-14), with [1-12] along [3-2-1-1], in 84.5 Å² and 228 atoms; the film is strained by −2.4% and −4.6% in the plane and +3.6% along its normal", "values": {"valence_offset_eV": -0.55, "conduction_offset_eV": -0.96, "work_of_separation_J_per_m2": 1.5, "shortest_distance_across_A": 1.82, "interface_dipole_eV": 1.58, "alignment": "staggered (type II), with the lower conduction edge in SrGa₄O₇ and the higher valence edge in RbNdO₂"}, "standard_errors": {}, "definitions": {"valence_offset_eV": "The film's valence edge less the substrate's.", "conduction_offset_eV": "The film's conduction edge less the substrate's.", "work_of_separation_J_per_m2": "The energy to part the interface into two relaxed slabs, with the film still strained.", "shortest_distance_across_A": "The shortest distance between an atom of the substrate and one of the film.", "interface_dipole_eV": "How far joining raises the film's levels against the substrate's, from where a common vacuum level puts them."}, "search": ["the learned potential PET-MAD, with D3's dispersion, relaxed 32 placings, and has a work of separation of 1.52 J/m² for this one", "RbNdO₂ ends, before relaxing and in one cell of its face, in RbNdO, O at 0.5 Å, RbNdO at 2.8 Å", "SrGa₄O₇ ends, before relaxing and in one cell of its face, in GaO, O₂ at 0.6 Å, Sr at 0.9 Å, GaO at 1.4 Å", "the potential has no spin, and was given La in place of Nd"], "other_endings": [], "bonding": "shortest distance across 1.82 Å (Ga–O, the film's atom first); contacts within 1.17 times their covalent radii and 0.7 Å of both atoms' shortest: Ga–O 2.4 per nm² at 1.82 Å, O–Nd 2.4 per nm² at 2.37–2.58 Å, O–Rb 4.7 per nm² at 2.59–3.04 Å, Sr–Nd 1.2 per nm² at 4.06 Å", "structure": {"cell_A": [[3.634, 7.753, 0.0], [-7.268, 7.753, 0.0], [0.0, 0.0, 56.0]], "symbols": "O Rb Nd O O Rb Nd O O Rb Nd O O Rb Nd O O Rb Nd O O Rb Nd O O Rb Nd O O Rb Nd O O Rb Nd O O Rb Nd O O Rb Nd O O Rb Nd O O Rb Nd O O Rb Nd O O Rb Nd O O Rb Nd O O Rb Nd O O Rb Nd O O Rb Nd O O Rb Nd O O Rb Nd O O Ga O O Sr O Ga Ga O O Ga O O Ga O O Ga Ga O Sr O O Ga O O Ga O O Sr O Ga Ga O O Ga O O Ga O O Ga Ga O Sr O O Ga O O Ga O O Sr O Ga Ga O O Ga O O Ga O O Ga Ga O Sr O O Ga O O Ga O O Sr O Ga Ga O O Ga O O Ga O O Ga Ga O Sr O O Ga O O Ga O O Sr O Ga Ga O O Ga O O Ga O O Ga Ga O Sr O O Ga O O Ga O O Sr O Ga Ga O O Ga O O Ga O O Ga Ga O Sr O O Ga O", "substrate_atoms": 84, "positions_from_the_learned_potential_A": [[-5.45, 7.48, 7.81], [-3.63, 12.91, 7.58], [-3.64, 8.96, 7.93], [-1.82, 10.63, 8.13], [-3.63, 9.22, 10.28], [-5.45, 6.9, 10.56], [-1.82, 10.86, 10.51], [-3.63, 4.66, 10.79], [-1.82, 11.0, 13.03], [-3.63, 8.69, 13.27], [-3.63, 12.57, 13.27], [-5.45, 6.39, 13.5], [-3.63, 12.7, 15.68], [-1.82, 10.4, 15.91], [-5.45, 6.52, 15.91], [-0.0, 8.09, 16.15], [-5.45, 6.65, 18.32], [-3.63, 12.1, 18.56], [-3.63, 8.22, 18.56], [-1.82, 9.79, 18.8], [-3.63, 8.33, 21.01], [-5.44, 6.05, 21.41], [-1.82, 9.97, 21.36], [-0.02, 11.6, 21.67], [-1.81, 10.14, 23.77], [-3.76, 7.87, 24.29], [-0.0, 11.52, 24.3], [-1.97, 13.25, 24.68], [1.82, 7.48, 7.81], [0.0, 5.16, 7.58], [-0.0, 1.21, 7.93], [-5.45, 10.63, 8.13], [0.0, 1.46, 10.28], [1.82, 6.9, 10.56], [-5.45, 10.86, 10.51], [-3.63, 12.42, 10.79], [-5.45, 11.0, 13.03], [0.0, 0.94, 13.27], [0.0, 4.82, 13.27], [1.82, 6.39, 13.5], [0.0, 4.95, 15.68], [-5.45, 10.4, 15.91], [1.82, 6.52, 15.91], [-3.63, 8.09, 16.15], [1.82, 6.65, 18.32], [-0.0, 4.35, 18.56], [0.0, 0.47, 18.56], [-5.45, 9.79, 18.8], [-0.01, 0.64, 20.96], [1.83, 6.0, 21.18], [-5.42, 9.95, 21.26], [-3.6, 11.5, 21.61], [-5.5, 9.96, 23.59], [3.5, 7.74, 23.69], [-3.79, 11.53, 24.23], [1.86, 5.3, 23.76], [-1.82, 7.48, 7.81], [-3.63, 5.16, 7.58], [-0.0, 8.96, 7.93], [-1.82, 2.88, 8.13], [0.0, 9.22, 10.28], [-1.81, 6.9, 10.56], [-1.82, 3.1, 10.51], [-0.0, 4.66, 10.79], [-1.82, 3.24, 13.03], [-0.0, 8.69, 13.27], [-3.63, 4.82, 13.27], [-1.82, 6.39, 13.5], [-3.63, 4.95, 15.68], [-1.82, 2.64, 15.91], [-1.82, 6.52, 15.91], [-0.0, 0.34, 16.15], [-1.82, 6.65, 18.32], [-3.63, 4.35, 18.56], [-0.0, 8.22, 18.56], [-1.82, 2.04, 18.8], [0.01, 8.38, 21.01], [-1.83, 6.13, 21.46], [-1.84, 2.27, 21.27], [-0.02, 3.81, 21.57], [-1.79, 2.41, 23.68], [0.19, 7.86, 23.89], [0.12, 3.85, 23.99], [-1.64, 5.45, 24.49], [0.86, 9.84, 48.42], [1.22, 2.85, 47.8], [-2.42, 6.42, 47.72], [0.02, 1.6, 47.51], [-0.27, 7.32, 47.58], [1.03, 4.43, 46.97], [-1.65, 1.98, 46.95], [-2.73, 5.26, 46.46], [-1.66, 3.71, 46.19], [1.07, 8.56, 45.92], [-0.1, 4.41, 45.45], [-0.36, 6.2, 45.24], [-3.09, 5.76, 44.71], [-3.79, 7.47, 44.61], [0.47, 3.43, 44.08], [-2.14, 8.26, 44.09], [-1.06, 6.83, 43.65], [-0.25, 2.07, 43.13], [-4.83, 7.51, 43.06], [-3.35, 4.34, 42.56], [-1.86, 2.42, 42.38], [-1.63, 5.99, 42.17], [0.68, 8.84, 41.75], [0.87, 1.89, 41.68], [0.69, 4.8, 40.6], [-0.94, 5.59, 40.53], [1.37, 8.45, 40.11], [-2.04, 4.26, 39.89], [-0.54, 2.34, 39.71], [-0.88, 6.92, 39.22], [-3.65, 4.61, 39.14], [-4.68, 7.61, 38.64], [-3.57, 6.19, 38.18], [1.1, 3.24, 38.2], [-1.93, 6.94, 37.68], [-0.56, 0.95, 37.51], [-5.09, 8.28, 36.99], [-0.1, 10.04, 36.82], [-1.31, 5.99, 36.3], [-2.09, 3.04, 36.31], [-0.99, 1.62, 35.86], [-2.01, 4.62, 35.35], [0.67, 2.3, 35.28], [-5.12, 6.89, 34.78], [-3.62, 4.97, 34.6], [2.05, 8.53, 34.39], [0.74, 3.63, 33.97], [-0.9, 4.43, 33.9], [-1.08, 7.34, 32.82], [-2.71, 8.14, 32.75], [-0.39, 10.99, 32.33], [-3.8, 6.81, 32.11], [-2.31, 4.88, 31.93], [-0.86, 1.67, 31.39], [0.03, 7.14, 31.37], [0.8, 2.42, 30.87], [0.04, 8.71, 30.37], [-0.66, 5.8, 30.36], [1.72, 9.5, 29.88], [-2.56, 3.44, 29.69], [0.16, 3.05, 29.28], [-0.05, 4.85, 28.98], [1.95, 8.64, 28.3], [-3.89, 5.5, 28.43], [-2.82, 4.04, 27.98], [-3.67, 7.22, 27.81], [-1.15, 4.75, 27.45], [0.5, 1.61, 27.3], [0.22, 7.18, 26.44], [0.14, 10.91, 26.58], [-1.22, 6.1, 26.15], [-2.42, 7.4, 26.5], [-4.59, 9.84, 48.42], [-0.6, 10.6, 47.8], [-4.24, 14.18, 47.72], [-1.8, 9.35, 47.51], [-5.73, 7.32, 47.58], [-0.79, 12.18, 46.97], [-3.47, 9.73, 46.95], [-4.55, 13.02, 46.46], [-3.47, 11.46, 46.19], [-4.38, 8.56, 45.92], [-1.92, 12.16, 45.45], [-5.81, 6.2, 45.24], [2.36, 5.76, 44.71], [1.66, 7.47, 44.61], [-1.35, 11.18, 44.08], [-0.33, 0.51, 44.09], [-2.88, 14.58, 43.65], [-2.06, 9.83, 43.13], [0.62, 7.51, 43.06], [-5.17, 12.1, 42.56], [-3.68, 10.17, 42.38], [-3.45, 13.74, 42.17], [-4.77, 8.84, 41.75], [-0.95, 9.64, 41.68], [-1.13, 12.55, 40.6], [-2.76, 13.35, 40.53], [-4.08, 8.45, 40.11], [-3.85, 12.02, 39.89], [-2.36, 10.09, 39.71], [-6.33, 6.92, 39.22], [1.8, 4.61, 39.14], [0.78, 7.61, 38.64], [1.88, 6.19, 38.18], [-0.71, 10.99, 38.2], [-3.75, 14.7, 37.68], [-2.38, 8.7, 37.51], [0.36, 8.28, 36.99], [-5.55, 10.04, 36.82], [-3.13, 13.74, 36.3], [-3.91, 10.8, 36.31], [-2.8, 9.37, 35.86], [-3.83, 12.37, 35.35], [-1.15, 10.06, 35.28], [0.33, 6.89, 34.78], [1.83, 4.97, 34.6], [-3.4, 8.53, 34.39], [-1.08, 11.39, 33.97], [-2.71, 12.18, 33.9], [-6.53, 7.34, 32.82], [2.74, 8.14, 32.75], [1.42, 3.24, 32.33], [1.65, 6.81, 32.11], [-4.12, 12.64, 31.93], [-2.73, 9.59, 31.58], [-5.41, 7.17, 31.37], [-1.04, 10.14, 30.93], [-5.39, 8.74, 30.36], [-2.49, 13.58, 30.39], [-3.7, 9.57, 29.99], [-4.39, 11.21, 29.62], [-1.66, 10.8, 29.34], [-1.89, 12.58, 29.05], [-2.91, 8.34, 28.98], [1.59, 5.54, 28.4], [-4.59, 11.84, 27.89], [1.77, 7.06, 27.36], [-2.92, 12.59, 27.49], [-0.9, 9.02, 27.73], [-5.22, 7.59, 26.97], [-5.21, 11.05, 26.4], [-2.56, 13.95, 26.27], [3.16, 7.2, 26.23]], "relaxed_positions_A": [[-5.45, 7.48, 7.81], [-3.63, 12.91, 7.58], [-3.64, 8.96, 7.93], [-1.82, 10.63, 8.13], [-3.63, 9.22, 10.28], [-5.45, 6.9, 10.56], [-1.82, 10.86, 10.51], [-3.63, 4.66, 10.79], [-1.82, 11.0, 13.03], [-3.63, 8.69, 13.27], [-3.63, 12.57, 13.27], [-5.45, 6.39, 13.5], [-3.63, 12.7, 15.68], [-1.82, 10.4, 15.91], [-5.45, 6.52, 15.91], [0.0, 8.09, 16.15], [-5.45, 6.65, 18.32], [-3.63, 12.1, 18.56], [-3.63, 8.22, 18.56], [-1.82, 9.79, 18.8], [-3.64, 8.33, 20.99], [-5.47, 6.01, 21.34], [-1.84, 9.95, 21.29], [-0.04, 11.54, 21.62], [-1.81, 10.05, 23.67], [-3.74, 7.81, 24.14], [-0.02, 11.43, 24.14], [-1.97, 13.11, 24.54], [1.82, 7.48, 7.81], [0.0, 5.16, 7.58], [-0.0, 1.21, 7.93], [-5.45, 10.63, 8.13], [0.0, 1.46, 10.28], [1.82, 6.9, 10.56], [-5.45, 10.86, 10.51], [-3.63, 12.42, 10.79], [-5.45, 11.0, 13.03], [0.0, 0.94, 13.27], [0.0, 4.82, 13.27], [1.82, 6.39, 13.5], [0.0, 4.95, 15.68], [-5.45, 10.4, 15.91], [1.82, 6.52, 15.91], [-3.63, 8.09, 16.15], [1.82, 6.65, 18.32], [0.0, 4.35, 18.56], [0.0, 0.47, 18.56], [-5.45, 9.79, 18.8], [-0.03, 0.63, 20.93], [1.84, 5.97, 21.11], [-5.43, 9.88, 21.19], [-3.65, 11.43, 21.59], [-5.57, 9.91, 23.56], [3.46, 7.69, 23.58], [-3.83, 11.45, 24.08], [1.83, 5.24, 23.7], [-1.82, 7.48, 7.81], [-3.63, 5.16, 7.58], [-0.0, 8.96, 7.93], [-1.82, 2.88, 8.13], [0.0, 9.22, 10.28], [-1.81, 6.9, 10.56], [-1.82, 3.1, 10.51], [-0.0, 4.66, 10.79], [-1.82, 3.24, 13.03], [0.0, 8.69, 13.27], [-3.63, 4.82, 13.27], [-1.82, 6.39, 13.5], [-3.63, 4.95, 15.68], [-1.82, 2.64, 15.91], [-1.82, 6.52, 15.91], [0.0, 0.34, 16.15], [-1.82, 6.65, 18.32], [-3.63, 4.35, 18.56], [0.0, 8.22, 18.56], [-1.82, 2.04, 18.8], [-0.01, 8.37, 20.97], [-1.86, 6.1, 21.31], [-1.87, 2.21, 21.18], [-0.03, 3.76, 21.44], [-1.84, 2.32, 23.56], [0.14, 7.79, 23.77], [0.06, 3.81, 23.7], [-1.66, 5.34, 24.38], [0.96, 9.79, 48.28], [1.32, 2.8, 47.66], [-2.31, 6.37, 47.58], [0.12, 1.55, 47.37], [-0.17, 7.27, 47.43], [1.14, 4.38, 46.83], [-1.54, 1.93, 46.81], [-2.62, 5.21, 46.32], [-1.55, 3.66, 46.05], [1.18, 8.51, 45.78], [0.01, 4.36, 45.31], [-0.25, 6.15, 45.1], [-2.98, 5.71, 44.57], [-3.68, 7.42, 44.46], [0.57, 3.38, 43.94], [-2.04, 8.21, 43.94], [-0.95, 6.78, 43.51], [-0.14, 2.02, 42.99], [-4.73, 7.46, 42.92], [-3.25, 4.3, 42.42], [-1.75, 2.37, 42.24], [-1.53, 5.94, 42.02], [0.79, 8.79, 41.6], [0.98, 1.84, 41.54], [0.79, 4.75, 40.46], [-0.84, 5.54, 40.39], [1.48, 8.4, 39.97], [-1.93, 4.21, 39.75], [-0.43, 2.29, 39.57], [-0.77, 6.87, 39.08], [-3.54, 4.56, 39.0], [-4.57, 7.56, 38.49], [-3.46, 6.14, 38.04], [1.21, 3.19, 38.05], [-1.83, 6.89, 37.54], [-0.46, 0.9, 37.37], [-4.98, 8.23, 36.85], [0.01, 9.99, 36.68], [-1.21, 5.94, 36.16], [-1.99, 2.99, 36.17], [-0.88, 1.57, 35.72], [-1.91, 4.57, 35.21], [0.78, 2.25, 35.14], [-5.01, 6.84, 34.64], [-3.52, 4.92, 34.46], [2.16, 8.48, 34.24], [0.84, 3.58, 33.82], [-0.79, 4.38, 33.76], [-0.97, 7.29, 32.68], [-2.6, 8.09, 32.61], [-0.29, 10.94, 32.19], [-3.7, 6.76, 31.97], [-2.2, 4.83, 31.79], [-0.74, 1.63, 31.26], [0.14, 7.09, 31.22], [0.93, 2.38, 30.7], [0.15, 8.65, 30.22], [-0.53, 5.7, 30.25], [1.86, 9.46, 29.71], [-2.56, 3.36, 29.57], [0.17, 2.95, 29.12], [0.04, 4.77, 28.83], [2.03, 8.59, 28.13], [-3.78, 5.47, 28.36], [-2.76, 3.99, 27.85], [-3.6, 7.19, 27.66], [-1.09, 4.68, 27.33], [0.58, 1.57, 27.05], [0.26, 7.1, 26.34], [0.14, 10.91, 26.45], [-1.19, 6.01, 26.0], [-2.36, 7.34, 26.35], [-4.49, 9.79, 48.28], [-0.49, 10.55, 47.66], [-4.13, 14.13, 47.58], [-1.7, 9.3, 47.37], [-5.62, 7.27, 47.43], [-0.68, 12.13, 46.83], [-3.36, 9.68, 46.81], [-4.44, 12.97, 46.32], [-3.37, 11.42, 46.05], [-4.28, 8.51, 45.78], [-1.81, 12.11, 45.31], [-5.7, 6.15, 45.1], [2.47, 5.71, 44.57], [1.77, 7.42, 44.46], [-1.25, 11.13, 43.94], [-0.22, 0.46, 43.94], [-2.77, 14.53, 43.51], [-1.96, 9.78, 42.99], [0.73, 7.46, 42.92], [-5.06, 12.05, 42.42], [-3.57, 10.12, 42.24], [-3.34, 13.69, 42.02], [-4.66, 8.79, 41.6], [-0.84, 9.59, 41.54], [-1.02, 12.5, 40.46], [-2.66, 13.3, 40.39], [-3.97, 8.4, 39.97], [-3.75, 11.97, 39.75], [-2.25, 10.04, 39.57], [-6.22, 6.87, 39.08], [1.91, 4.56, 39.0], [0.88, 7.56, 38.49], [1.99, 6.14, 38.04], [-0.61, 10.94, 38.05], [-3.64, 14.65, 37.54], [-2.28, 8.65, 37.37], [0.47, 8.23, 36.85], [-5.44, 9.99, 36.68], [-3.03, 13.69, 36.16], [-3.8, 10.75, 36.17], [-2.7, 9.33, 35.72], [-3.72, 12.32, 35.21], [-1.04, 10.01, 35.14], [0.44, 6.84, 34.64], [1.93, 4.92, 34.46], [-3.29, 8.48, 34.24], [-0.98, 11.34, 33.82], [-2.61, 12.13, 33.76], [-6.42, 7.29, 32.68], [2.85, 8.09, 32.61], [1.53, 3.19, 32.19], [1.75, 6.76, 31.97], [-4.02, 12.59, 31.79], [-2.59, 9.54, 31.46], [-5.3, 7.14, 31.22], [-0.9, 10.09, 30.76], [-5.26, 8.7, 30.24], [-2.39, 13.52, 30.29], [-3.57, 9.55, 29.86], [-4.39, 11.15, 29.56], [-1.66, 10.74, 29.24], [-1.77, 12.54, 28.93], [-2.83, 8.31, 28.82], [1.66, 5.47, 28.26], [-4.48, 11.78, 27.81], [1.83, 6.99, 27.22], [-2.84, 12.57, 27.43], [-0.83, 8.98, 27.55], [-5.16, 7.5, 26.82], [-4.98, 10.91, 26.33], [-2.5, 13.86, 26.12], [3.23, 7.12, 26.1]], "largest_force_eV_per_A": 0.075}, "notes_on_the_results": {"warnings": ["In the slab of SrGa₄O₇, the elements' potentials have shifted from the bulk's by amounts that differ by 0.27 eV, and their mean places its edges."]}, "run_times": ["structure search with the learned potential PET-MAD and D3 (228 atoms): 644 s on 16 vCPUs (AMD EPYC).", "r²SCAN+rVV10 potentials and edges of a bulk crystal in our DFT code, 2 runs (4 to 24 atoms): 4 to 7 s each on 16 vCPUs (AMD EPYC).", "HSE06 band edges of a bulk crystal in our DFT code (4 atoms): 22 s on 16 vCPUs (AMD EPYC).", "HSE06 band edges of a bulk crystal in our DFT code (24 atoms): 18 s on 60 vCPUs (AMD EPYC).", "r²SCAN+rVV10 relaxation of a slab in our DFT code, 3 runs (84 to 228 atoms): 102 to 1,581 s each on 16 vCPUs (Intel Xeon).", "r²SCAN+rVV10 single point of a slab in our DFT code, 3 runs (84 to 228 atoms): 77 to 428 s each on 16 vCPUs (AMD EPYC, Intel Xeon)."]}